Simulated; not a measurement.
{"reaction": "Ru(C6H6) + SiH2Cl2 → Ru(SiH2Cl)(C6H6)Cl", "what": "Oxidative addition in the gas: the metal inserts into the Si–Cl bond of SiH2Cl2.", "abbreviations": {"C6H6": "benzene, C6H6"}, "about": "One reaction of two uncharged molecules in the gas. The first is a precursor for atomic layer or chemical vapour deposition, a fragment of one or the product of its earlier exchanges, and the other a co-reactant, etchant, by-product or radical that it may meet. Such reactions run where doses overlap, and are only analogues of those on a surface. The reaction was listed by rule, so the same pair may react faster in another way, and its molecules may never have been made. Each is taken as a monomer, though some, such as BH3 and many of Al's, dimerise. Formulas show which atoms are joined, and no multiple bonds.", "method": {"program": "PySCF 2.15.1, in Gaussian basis sets with density fitting. Elements beyond Kr have scalar-relativistic core potentials, and lighter ones no relativity.", "search": "The learned potential OrbMol-v2 searched each molecule's shapes, conformers and spins. It sought the path from random guesses with the bonds half made, and by drawing the free molecules together, and followed each saddle down on both sides. Isomers of one complex are taken to interconvert freely.", "structures": "The lowest few forms of each molecule and the lowest path's saddles were relaxed in ωB97X-D3(BJ), in def2-TZVP with def2-SVP on C and H. So were that path's intermediates, and the reactants' complex and the deepest one where the potential binds them by over 34 kJ/mol, in one whole spin. That functional also gave the harmonic vibrations (by finite differences), the dipoles, the Mayer bond orders and the Hirshfeld charges, whose free atoms are spherical, spin-restricted Hartree–Fock ones. A structure that is marked as repeated is ωB97X-V's instead, as are its vibrations.", "energies": "Single points on those structures in def2-TZVPD, with no counterpoise correction. ωB97M-V is the main method, and each molecule has the spin that is lowest in it. Open shells are unrestricted, and so is a singlet saddle, pair's complex or molecule with a partly filled d shell, where ωB97X-D3(BJ) finds that lower. Those states were tested for stability only in that functional, from which the others start. The d⁰ molecules of Cr, Ru and Os were tested too, unless a doubt says otherwise, but are taken as open shells only where all four functionals prefer that by 8 kJ/mol or more, since exact exchange favours it. Other singlet molecules are restricted and untested. r²SCAN has no exact exchange, and usually puts barriers too low. Spin–orbit coupling is left out, but for the levels of free O, OH and halogen atoms, which are from separate first-order PBE0 runs in our DFT code.", "CCSD(T)": "On restricted Hartree–Fock orbitals with a frozen core, in def2-TZVPP, plus MP2's change on going to def2-QZVPP. It isn't extrapolated to a complete basis. Transition metals' outer s and p shells, and the d shells of Ga to Br and In to I, are correlated in these valence bases with no counterpoise correction, which overbinds their saddles and complexes (by up to 26 kJ/mol, or 39%, in a few tests in MP2).", "thermal_terms": "Ideal gases at 1 bar, of rigid rotors with unscaled harmonic vibrations, each in one conformer. The entropy of modes under about 100 cm⁻¹ is damped by Grimme's formula. All the methods share these terms.", "rates": "Transition-state theory from the free reactants over each saddle, with Eckart's tunnelling. That is in series with their meeting, as hard spheres 5 Å across, and with the products' parting, by detailed balance with such a meeting (or for a single product, with its falling apart at kT/h). They're forward rates, in the limit of high pressure, with any complex in a steady state. An error of 10 kJ/mol changes one eightfold at 300 °C. The shared entropies' error can be tenfold too, and isn't in the spread."}, "known_errors": ["Against measurements on small molecules, ωB97M-V missed three of our five marks. Its reaction enthalpies are off by 7 kJ/mol on average (8%) in 27 cases with no transition metal, which passed, and by 20 (24%) in 14 with one, which missed. Its 16 rates of abstraction are off threefold on average, which passed. Its 12 other rates are off twentyfold, and their changes between like cases by 106%, which missed. The worst are its only two of transition metals: Ti(NMe2)4 with NH3 is ten million times too slow, for no known reason, and Fe(CO)4 with H2, which changes spin, 20,000 times too fast. Its 20 activation energies are off by 7 kJ/mol (42%), which missed. In that order CCSD(T), which lacks that Ti case, is off by 6%, 16%, elevenfold, eightfold and 21%. Four more cases have no calculated rate. Nearly all the rates are of silanes and germanes, and none is of Mo, W, Ru, Rh or Ir, nor of an exchange between centres, a silylation, an addition to an oxo or a transfer of O.", "In 47 random cases with a rate, most of them small, a separate search from other random starts gave one over ten times higher in 1 (2%), by 300,000 times, and over ten times lower in 2.", "DFT refines only the potential's lowest saddle for a stage, unless that fails. "], "molecules": {"Ru(C6H6)": {"repeated": "So it was repeated in ωB97X-V, which gave any structure and vibrations here. ", "spin": "triplet", "other_spins_over_it_kJ_mol": {"singlet, as one determinant that mixes spins (⟨S²⟩ is 1.01 in ωB97M-V), so the pure spin's gap can be twice this": {"ωB97M-V": 33.9, "PW6B95-D3(BJ)": 31.0, "PBE0-D3(BJ)": 33.7, "r²SCAN-D4": 37.4}}, "charges_e": ["Ru +0.20"], "dipole_D": 0.64, "symmetry_number": 6}, "SiH2Cl2": {"spin": "singlet", "reacting_bonds": ["Si–Cl 2.04 Å, order 1.18"], "charges_e": ["Si +0.35"], "dipole_D": 1.23, "symmetry_number": 2}, "Ru(SiH2Cl)(C6H6)Cl": {"spin": "singlet", "reacting_bonds": ["Ru–Si 2.35 Å, order 0.91", "Ru–Cl 2.28 Å, order 0.89"], "charges_e": ["Ru +0.30"], "dipole_D": 6.55, "symmetry_number": 1}}, "the_parted_bond_in_the_product": "Si–Cl 3.04 Å, order 0.06", "reaction_enthalpy_at_298_K_kJ_mol": {"ωB97M-V": -189.4, "PW6B95-D3(BJ)": -195.5, "PBE0-D3(BJ)": -199.3, "r²SCAN-D4": -221.7, "CCSD(T)": -212.8, "range": "32.3 kJ/mol, 16% of their mean size", "signs": "agree"}, "of_which_zero_point_kJ_mol": 7.1, "reaction_entropy_at_298_K_J_mol_K": -161.0, "ωB97M-V_reaction_free_energy_at_1_bar_kJ_mol": {"100 °C": -128.3, "200 °C": -110.8, "300 °C": -93.2, "400 °C": -75.7}, "paths": [{"whole_spin": "singlet", "tries": 80, "path": "The lowest found. A lower one may exist.", "stages": [{"no_saddle_in_DFT": "On the potential the free reactants can fall together into the product with no barrier. ωB97X-D3(BJ) single points at 20 places on that approach, from +38 to -223 kJ/mol over those molecules in their lowest spins, rise by 6 kJ/mol, so there may be a barrier of up to about that, but a search from their top found no saddle of this reaction."}]}, {"whole_spin": "triplet", "tries": 80, "path": "The lowest found. A lower one may exist.", "stages": [{"no_barrier": "On the potential the free reactants can fall together into the product with no barrier. ωB97X-D3(BJ) single points at 23 places on that approach, from -17 to -152 kJ/mol over those molecules in their lowest spins, show none over 4 kJ/mol, though one between two of them wouldn't show, and that functional and basis tend to bind more than ωB97M-V does."}]}], "rates": {"whole_spin": "singlet", "no_saddle": "The methods enter only by the reaction's free energy, so their agreement says nothing of the rate's error.", "°C": [100, 200, 300, 400], "log10_rate_constant_cm3_per_molecule_and_s": {"hard spheres": [-9.6, -9.5, -9.5, -9.4]}, "ωB97M-V_log10_chance_per_collision": [0.0, 0.0, 0.0, 0.0], "ωB97M-V_limited_at_300_°C_by": "the reactants' meeting, so this is only a ceiling, and the need to line up can make the real rate far lower"}, "doubts": ["A single product has to lose its energy in collisions, so at a reactor's low pressure the rate can be far lower, or the product may fall apart in another way.", "Some of these results are doubtful; see the notes after them."], "notes_on_the_results": {"doubts": ["A stage of the singlet path has no saddle in DFT, and its rate takes that stage to be no bottleneck.", "The rate is the singlet path's, which the reactants in their lowest spins can reach only by a change of spin. That crossing wasn't calculated, and can make it far slower."]}, "run_times": ["search over shapes, conformers and spins, with the learned potential OrbMol-v2, 3 runs (5 to 18 atoms): 13 to 224 s each on 4 vCPUs (AMD EPYC, Intel Xeon).", "ωB97X-D3(BJ) relaxations and vibrations, and single points in four functionals, in PySCF, 2 runs (13 to 18 atoms): 1,203 to 4,801 s each on 8 vCPUs (AMD EPYC).", "ωB97X-D3(BJ) relaxations and vibrations, and single points in four functionals, in PySCF (5 atoms): 66 s on 4 vCPUs (AMD EPYC).", "search for a reaction's path, with the learned potential OrbMol-v2, 2 runs (18 atoms): 311 to 500 s each on 16 vCPUs (AMD EPYC).", "ωB97X-D3(BJ) single points along a path, and a saddle search from its top, in PySCF (18 atoms): 10,194 s on 8 vCPUs (AMD EPYC).", "ωB97X-D3(BJ) single points along a path, in PySCF (18 atoms): 4,076 s on 8 vCPUs (AMD EPYC).", "ωB97X-D3(BJ) relaxation of a complex, its vibrations, and single points in four functionals, in PySCF (18 atoms): 3,719 s on 8 vCPUs (AMD EPYC).", "ωB97X-V relaxation of a complex, its vibrations, and single points in four functionals, in PySCF (18 atoms): 2,086 s on 32 vCPUs (AMD EPYC).", "ωB97X-V relaxations and vibrations, and single points in four functionals, in PySCF (13 atoms): 893 s on 16 vCPUs (AMD EPYC).", "CCSD(T) in a triple-zeta basis, and MP2 in that and a quadruple-zeta one, in PySCF, 2 runs (13 to 18 atoms): 8,299 to 10,128 s each on 32 vCPUs (Intel Xeon).", "CCSD(T) in a triple-zeta basis, and MP2 in that and a quadruple-zeta one, in PySCF (5 atoms): 63 s on 4 vCPUs (AMD EPYC).", "ωB97X-D3(BJ) relaxations and vibrations, and single points in four functionals, in PySCF (18 atoms): 2,440 s on 16 vCPUs (AMD EPYC)."]}